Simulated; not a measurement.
{"material": "Cmcm HfGe₂(010) on I4/m Ba₂CaWO₆(110)", "family": "metals on semiconductors and insulators", "design": {"substrate": "Ba2CaWO6", "film": "HfGe2", "fit": 1}, "method": "One abrupt interface between two stoichiometric slabs in vacuum, at 0 K, with the film strained to the substrate. Indices are on the axes of each space group's standard setting. Each crystal was relaxed beforehand in r²SCAN+rVV10 in VASP. The learned potential PET-MAD ranked its faces and endings, and with D3 chose the arrangement, and but for magnetic metals and some other magnets set the film's thinning and inner displacements and each slab's far face, which DFT holds as they are. r²SCAN+rVV10 in our DFT code (PAW, 480 eV, dipole correction) relaxed up to 6 Å on each side of the interface, and the same atoms of each slab alone, for up to three pairs of endings. The values are those of the pair with the highest work of separation less the cost of its two cuts, which is the potential's less what the bare slabs gain in DFT. Band edges are those of the unstrained bulk crystals in HSE06, plus any spin–orbit shift from r²SCAN in VASP, lined up by the atoms' potentials in each slab's middle, and followed to the interface along any field there.", "check_against_measurements": {"summary": "The barriers were compared with published measurements on 249 pairs, whatever face was measured and with a pair's two barriers related by its measured gap, and were 0.45 eV off for electrons and 0.53 for holes (root mean square), with the largest misses on wide gaps. Their differences between two substrates under one metal beat predicting none, though for electrons only narrowly without the gaps of over 5 eV, but those between two metals on one substrate didn't: they were 0.44 eV off against 0.38, though 70% of those measured at 0.2 eV or more had the right sign. The works were compared with those of 62 pairs, mostly from liquid drops on ceramics or glass and then raised by 28% (the median by which the solid metals' calculated surface energies exceed their liquids' measured surface tensions), and were 0.76 J/m² too high on average, most of all on nitrides, SiC and diamond, and their differences were worse than predicting none (1.04 against 0.54 J/m²). The dipole is unchecked. Where two metals' barriers were calculated to differ by 0.65 eV or more, the measured difference was typically a third of that, so a ranking of metals is the calculation's, and may not hold in real contacts. The 25 electron barriers that were calculated at 0.6 eV or less, with 1.5 eV or more for holes, were 0.5 eV too low on average. About a fifth of the library was added after this comparison: most of its magnets, ordered alloys and semimetals, every crystal of over 24 atoms, and those with Pr, Nd or a noble gas. Eleven electron barriers with those metals, seven of them Cr's, were then 0.77 eV off, or 0.43 without Cr on BN, which was 2.2 eV too low. Three more were stopped unfinished.", "properties": {"electron barrier": {"bar": "missed, with an error in a change of substrate of 0.63 eV, against a bar of 0.40 and 1.31 for predicting no change", "least_change_taken_as_resolved": "0.65 eV"}, "hole barrier": {"bar": "missed, with an error in a change of substrate of 0.80 eV, against a bar of 0.40 and 1.71 for predicting no change", "least_change_taken_as_resolved": "0.8 eV"}}, "failed": {"a barrier's change between two metals on one substrate": "an error of 0.44 eV, against a bar of 0.40 and 0.38 for predicting no change", "work of separation": "an error in a change of 1.04 J/m², against a bar of 0.45 and 0.54 for predicting no change"}}, "known_limit": "Against measurements of liquid metals on crystals with a gap, this method's works of separation did worse than predicting no change. They are those of ideal, clean faces, and can be many times the measured ones, above all on diamond, SiC and nitrides. Our DFT code often warns that a k-mesh, which is shifted off Γ, lacks the crystal's symmetry. For 107 bulk crystals with that warning, the HSE06 gaps were within 0.1 eV of VASP's. Its effect on the slabs is untested.", "warnings": ["Nothing tests whether the two crystals would react, or whether this interface could be grown. Other faces, endings or oxygen contents can give very different values."], "caution": "Some of these results are doubtful; see the notes after them.", "substrate": {"formula": "Ba2CaWO6", "space_group": "I4/m", "lattice_lengths_A": [5.925, 5.925, 8.382], "face": "(110)", "cells_in_the_ending": 1, "outer_planes_before_relaxing": "CaWO₄, Ba₂O at 2.1 Å, O at 2.3 Å", "hse06_gap_eV": 4.25, "r2scan_rvv10_gap_without_spin_orbit_coupling_eV": 3.27, "spin_orbit_coupling_included": true, "bare_ionisation_energy_eV": 6.34, "bare_electron_affinity_eV": 2.09}, "film": {"formula": "HfGe2", "space_group": "Cmcm", "lattice_lengths_A": [3.78, 14.938, 3.733], "face": "(010)", "cells_in_the_ending": 1, "outer_planes_before_relaxing": "Hf, Ge at 0.7 Å, Ge at 2.5 Å", "note": "The lattice lengths are the unstrained crystal's, and the bare levels the strained film's.", "bare_work_function_eV": 3.86}, "fit": "5 cells of HfGe₂(010) on 2 of Ba₂CaWO₆(110), with [201] along [1-10], in 70.2 Å² and 160 atoms; the film is strained by +0.4% and −0.8% in the plane and +0.3% along its normal", "values": {"electron_barrier_eV": 0.67, "hole_barrier_eV": 3.57, "work_of_separation_J_per_m2": 1.66, "shortest_distance_across_A": 2.0, "interface_dipole_eV": 1.1}, "standard_errors": {}, "definitions": {"electron_barrier_eV": "The substrate's conduction edge less the Fermi level.", "hole_barrier_eV": "The Fermi level less the substrate's valence edge.", "work_of_separation_J_per_m2": "The energy to part the interface into two relaxed slabs, with the film still strained.", "shortest_distance_across_A": "The shortest distance between an atom of the substrate and one of the film.", "interface_dipole_eV": "How far joining raises the film's levels against the substrate's, from where a common vacuum level puts them."}, "search": ["the learned potential PET-MAD, with D3's dispersion, relaxed 48 placings of 4 pairs of endings, and has a work of separation of 1.39 J/m² for this one", "Ba₂CaWO₆ ends, before relaxing and in one cell of its face, in CaWO₄, Ba₂O at 2.1 Å, O at 2.3 Å", "HfGe₂ ends, before relaxing and in one cell of its face, in Hf, Ge at 0.7 Å, Ge at 2.5 Å"], "other_endings": ["in the same DFT with Ba₂CaWO₆ ending in Ba₂O, O at 0.3 Å, CaWO₄ at 2.3 Å, which ranks 0.38 J/m² behind: electron barrier 0.32 eV, hole barrier 3.93 eV, dipole +2.51 eV and work of separation 1.28 J/m² (its joined cell's furthest atom, of Ge, moved 1.61 Å; less sure, for charge in r²SCAN's own bands and a rearranged joined cell)", "in the same DFT with Ba₂CaWO₆ ending in Ba₂O, O at 0.3 Å, CaWO₄ at 2.3 Å and HfGe₂ ending in Ge₂, Hf at 2.2 Å, Ge at 2.9 Å, which ranks 0.49 J/m² behind: electron barrier 0.98 eV, hole barrier 3.26 eV, dipole +3.28 eV and work of separation 1.23 J/m² (its joined cell's furthest atom, of Ge, moved 1.06 Å)"], "bonding": "shortest distance across 2.00 Å (Hf–O, the film's atom first); contacts within 1.17 times their covalent radii and 0.7 Å of both atoms' shortest: Hf–O 11.4 per nm² at 2.00–2.33 Å, Ge–W 2.8 per nm² at 2.67–2.73 Å, Ge–Ca 4.3 per nm² at 3.06–3.36 Å", "structure": {"cell_A": [[5.924, 5.926, 0.0], [-5.928, 5.926, 0.0], [0.0, 0.0, 48.0]], "symbols": "O Ba Ba O O Ca W O O O O Ba Ba O O Ca W O O O O Ba Ba O O Ca W O O O O Ba Ba O O Ca W O O O O Ba Ba O O Ca W O O O O Ba Ba O O Ca W O O O O Ba Ba O O Ca W O O O O Ba Ba O O Ca W O O O O Ba Ba O O Ca W O O O O Ba Ba O O Ca W O O O Ge Ge Hf Ge Ge Hf Ge Ge Hf Ge Ge Hf Ge Ge Hf Ge Ge Hf Ge Ge Hf Ge Ge Hf Ge Ge Hf Ge Ge Hf Ge Ge Hf Ge Ge Hf Ge Ge Hf Ge Ge Hf Ge Ge Hf Ge Ge Hf Ge Ge Hf Ge Ge Hf Ge Ge Hf Ge Ge Hf", "substrate_atoms": 100, "positions_from_the_learned_potential_A": [[-0.32, 11.53, 6.99], [3.12, 5.89, 7.33], [-0.03, 3.13, 7.32], [-2.87, 8.98, 7.34], [1.6, 1.62, 9.15], [0.02, 5.94, 9.21], [-2.97, 8.89, 9.25], [-1.61, 7.52, 9.27], [1.61, 4.33, 9.27], [-1.6, 10.23, 9.41], [-3.05, 8.8, 11.18], [0.0, 2.97, 11.38], [2.96, 5.93, 11.38], [-5.88, 5.97, 11.54], [-1.36, 10.49, 13.4], [-2.97, 8.89, 13.45], [-0.0, 5.93, 13.45], [1.36, 4.57, 13.45], [-1.36, 7.28, 13.45], [-4.57, 7.28, 13.5], [-0.04, 11.81, 15.37], [2.96, 5.93, 15.55], [-0.0, 2.96, 15.55], [-2.93, 8.93, 15.72], [-4.32, 7.53, 17.59], [-0.0, 5.93, 17.64], [-2.97, 8.89, 17.64], [-1.61, 7.53, 17.64], [1.6, 4.32, 17.64], [-1.61, 10.25, 17.69], [-3.0, 8.85, 19.56], [-0.0, 2.96, 19.74], [2.96, 5.93, 19.74], [-5.89, 5.96, 19.91], [4.52, 4.56, 21.67], [2.93, 2.96, 21.82], [0.01, 5.95, 21.79], [1.32, 4.56, 21.86], [-1.34, 7.31, 21.82], [-4.6, 7.24, 21.97], [-0.2, 11.6, 23.76], [3.01, 5.98, 23.89], [-0.2, 3.07, 23.86], [-2.65, 9.1, 24.11], [1.37, 1.59, 25.31], [0.01, 11.58, 26.01], [2.59, 2.86, 25.86], [-1.98, 7.07, 25.87], [1.5, 4.36, 25.91], [-1.67, 9.74, 26.49], [-0.32, 5.6, 6.99], [-2.8, 5.89, 7.33], [-0.03, 9.06, 7.32], [-2.87, 3.05, 7.34], [1.6, 7.55, 9.15], [-5.91, 5.94, 9.21], [2.96, 8.89, 9.25], [4.31, 7.52, 9.27], [-4.31, 4.33, 9.27], [-1.6, 4.31, 9.41], [2.87, 8.8, 11.18], [0.0, 8.89, 11.38], [-2.96, 5.93, 11.38], [0.05, 5.97, 11.54], [-1.36, 4.57, 13.4], [2.96, 8.89, 13.45], [-5.93, 5.93, 13.45], [1.35, 10.49, 13.45], [4.56, 7.28, 13.45], [1.36, 7.28, 13.5], [-0.04, 5.89, 15.37], [-2.96, 5.93, 15.55], [-0.0, 8.89, 15.55], [-2.93, 3.0, 15.72], [1.6, 7.53, 17.59], [-5.93, 5.93, 17.64], [-2.96, 2.96, 17.64], [-1.61, 1.6, 17.64], [-4.32, 4.32, 17.64], [-1.61, 4.32, 17.69], [2.92, 8.85, 19.56], [-0.0, 8.89, 19.74], [-2.96, 5.93, 19.74], [0.04, 5.96, 19.91], [-1.38, 4.6, 21.82], [2.96, 8.88, 21.85], [5.88, 5.9, 21.81], [1.32, 10.44, 21.86], [4.55, 7.27, 21.87], [1.38, 7.29, 21.88], [0.0, 5.99, 23.75], [-2.98, 5.88, 23.71], [0.02, 8.9, 23.79], [-2.77, 2.81, 24.39], [1.41, 8.07, 26.47], [0.15, 6.29, 25.91], [-2.67, 3.01, 26.48], [4.33, 7.23, 26.43], [-3.82, 4.73, 26.01], [-1.13, 4.41, 26.36], [1.81, 10.02, 41.01], [-1.74, 5.28, 41.0], [-2.33, 3.49, 38.71], [-3.52, 5.86, 38.33], [3.0, 7.64, 36.45], [1.81, 10.01, 35.74], [-3.52, 5.86, 33.59], [-2.33, 3.49, 33.58], [-1.73, 5.25, 31.43], [1.77, 10.02, 30.85], [-2.44, 3.66, 29.03], [1.3, 8.24, 28.49], [-2.93, 7.64, 41.01], [-0.56, 8.83, 41.0], [-1.15, 7.04, 38.71], [-2.33, 9.41, 38.33], [-1.74, 5.27, 36.45], [-2.93, 7.64, 35.74], [-2.33, 9.42, 33.59], [-1.15, 7.04, 33.58], [-0.61, 8.8, 31.44], [-3.05, 7.61, 30.45], [-0.97, 6.9, 28.98], [-2.75, 5.85, 27.24], [4.19, 5.27, 41.01], [-5.3, 6.46, 41.0], [0.04, 10.6, 38.71], [4.78, 7.04, 38.33], [-0.56, 8.83, 36.45], [4.19, 5.27, 35.74], [4.78, 7.05, 33.59], [0.04, 10.6, 33.58], [-5.32, 6.45, 31.48], [4.19, 5.26, 30.7], [0.22, 10.81, 29.01], [-2.1, 9.41, 28.44], [-0.55, 2.9, 41.01], [1.81, 4.09, 41.0], [1.22, 2.3, 38.71], [0.04, 4.67, 38.33], [-5.3, 6.45, 36.45], [-0.55, 2.9, 35.74], [0.04, 4.68, 33.59], [1.22, 2.3, 33.58], [1.83, 4.09, 31.46], [-0.45, 2.9, 30.57], [1.56, 1.85, 28.21], [4.61, 7.19, 28.49], [0.63, 6.46, 41.01], [3.0, 7.65, 41.0], [2.41, 5.86, 38.71], [1.22, 8.23, 38.33], [1.82, 4.08, 36.45], [0.63, 6.45, 35.74], [1.22, 8.23, 33.59], [2.41, 5.86, 33.58], [3.05, 7.65, 31.44], [0.68, 6.43, 30.79], [2.3, 5.71, 28.87], [0.09, 4.19, 28.14]], "relaxed_positions_A": [[-0.32, 11.53, 6.99], [3.12, 5.89, 7.33], [-0.03, 3.13, 7.32], [-2.87, 8.98, 7.34], [1.6, 1.62, 9.15], [0.02, 5.94, 9.21], [-2.97, 8.89, 9.25], [-1.61, 7.52, 9.27], [1.61, 4.33, 9.27], [-1.6, 10.23, 9.41], [-3.05, 8.8, 11.18], [0.0, 2.97, 11.38], [2.96, 5.93, 11.38], [-5.88, 5.97, 11.54], [-1.36, 10.49, 13.4], [-2.97, 8.89, 13.45], [-0.0, 5.93, 13.45], [1.36, 4.57, 13.45], [-1.36, 7.28, 13.45], [-4.57, 7.28, 13.5], [-0.04, 11.81, 15.37], [2.96, 5.93, 15.55], [-0.0, 2.96, 15.55], [-2.93, 8.93, 15.72], [-4.32, 7.53, 17.59], [-0.0, 5.93, 17.64], [-2.97, 8.89, 17.64], [-1.61, 7.53, 17.64], [1.6, 4.32, 17.64], [-1.61, 10.25, 17.69], [-3.0, 8.85, 19.56], [-0.0, 2.96, 19.74], [2.96, 5.93, 19.74], [-5.89, 5.96, 19.91], [4.51, 4.55, 21.63], [2.92, 2.96, 21.88], [0.03, 5.94, 21.8], [1.31, 4.53, 21.8], [-1.33, 7.32, 21.83], [-4.6, 7.22, 21.94], [-0.23, 11.57, 23.74], [3.02, 5.96, 23.98], [-0.12, 3.07, 23.87], [-2.76, 9.13, 24.13], [1.37, 1.55, 25.21], [0.08, 11.64, 25.98], [2.59, 2.77, 25.98], [-1.94, 7.09, 25.82], [1.39, 4.27, 26.03], [-1.68, 9.81, 26.43], [-0.32, 5.6, 6.99], [-2.8, 5.89, 7.33], [-0.03, 9.06, 7.32], [-2.87, 3.05, 7.34], [1.6, 7.55, 9.15], [-5.91, 5.94, 9.21], [2.96, 8.89, 9.25], [4.31, 7.52, 9.27], [-4.31, 4.33, 9.27], [-1.6, 4.31, 9.41], [2.87, 8.8, 11.18], [0.0, 8.89, 11.38], [-2.96, 5.93, 11.38], [0.05, 5.97, 11.54], [-1.36, 4.57, 13.4], [2.96, 8.89, 13.45], [-5.93, 5.93, 13.45], [1.35, 10.49, 13.45], [4.56, 7.28, 13.45], [1.36, 7.28, 13.5], [-0.04, 5.89, 15.37], [-2.96, 5.93, 15.55], [-0.0, 8.89, 15.55], [-2.93, 3.0, 15.72], [1.6, 7.53, 17.59], [-5.93, 5.93, 17.64], [-2.96, 2.96, 17.64], [-1.61, 1.6, 17.64], [-4.32, 4.32, 17.64], [-1.61, 4.32, 17.69], [2.92, 8.85, 19.56], [-0.0, 8.89, 19.74], [-2.96, 5.93, 19.74], [0.04, 5.96, 19.91], [-1.38, 4.61, 21.79], [2.96, 8.87, 21.93], [5.87, 5.89, 21.82], [1.3, 10.42, 21.84], [4.55, 7.26, 21.86], [1.4, 7.27, 21.83], [0.07, 5.98, 23.74], [-2.98, 5.87, 23.72], [-0.1, 8.89, 23.86], [-2.75, 2.84, 24.32], [1.47, 8.07, 26.38], [0.17, 6.29, 25.89], [-2.64, 3.03, 26.43], [4.36, 7.28, 26.35], [-3.76, 4.76, 26.01], [-1.14, 4.44, 26.27], [1.86, 10.07, 40.99], [-1.69, 5.34, 40.97], [-2.28, 3.54, 38.68], [-3.47, 5.91, 38.31], [3.05, 7.7, 36.42], [1.86, 10.07, 35.72], [-3.47, 5.92, 33.56], [-2.28, 3.55, 33.56], [-1.69, 5.32, 31.41], [1.83, 10.12, 30.75], [-2.32, 3.69, 29.0], [1.4, 8.26, 28.43], [-2.88, 7.7, 40.99], [-0.51, 8.89, 40.97], [-1.1, 7.1, 38.68], [-2.28, 9.47, 38.31], [-1.69, 5.33, 36.42], [-2.88, 7.7, 35.72], [-2.28, 9.47, 33.56], [-1.1, 7.1, 33.56], [-0.51, 8.84, 31.42], [-2.98, 7.63, 30.41], [-0.89, 6.97, 29.0], [-2.68, 5.88, 27.26], [4.24, 5.33, 40.99], [-5.25, 6.52, 40.97], [0.09, 10.66, 38.68], [4.83, 7.1, 38.31], [-0.51, 8.88, 36.42], [4.24, 5.33, 35.72], [4.83, 7.1, 33.56], [0.09, 10.66, 33.56], [-5.28, 6.53, 31.44], [4.24, 5.31, 30.67], [0.32, 10.89, 28.93], [-2.04, 9.48, 28.4], [-0.5, 2.96, 40.99], [1.86, 4.15, 40.97], [1.27, 2.36, 38.68], [0.09, 4.73, 38.31], [-5.25, 6.51, 36.42], [-0.5, 2.96, 35.72], [0.09, 4.73, 33.56], [1.27, 2.36, 33.56], [1.87, 4.12, 31.42], [-0.41, 2.97, 30.52], [1.53, 1.75, 28.29], [4.59, 7.21, 28.45], [0.68, 6.52, 40.99], [3.05, 7.71, 40.97], [2.46, 5.92, 38.68], [1.27, 8.28, 38.31], [1.87, 4.14, 36.42], [0.68, 6.51, 35.72], [1.27, 8.29, 33.56], [2.46, 5.92, 33.56], [3.08, 7.74, 31.4], [0.73, 6.48, 30.81], [2.32, 5.71, 28.87], [0.25, 4.1, 27.92]], "largest_force_eV_per_A": 0.063}, "notes_on_the_results": {"warnings": ["The joined cell has rearranged, moving an atom of Hf in HfGe₂ by 1.2 Å, and another search could end elsewhere."]}, "run_times": ["structure search with the learned potential PET-MAD and D3 (160 atoms): 489 s on 16 vCPUs (AMD EPYC).", "r²SCAN+rVV10 potentials and edges of a bulk crystal in our DFT code (10 atoms): 16 s on 16 vCPUs (Intel Xeon).", "HSE06 band edges of a bulk crystal in our DFT code (10 atoms): 11 s on 16 vCPUs (AMD EPYC).", "r²SCAN+rVV10 relaxation of a slab in our DFT code, 7 runs (60 to 160 atoms): 57 to 1,120 s each on 16 vCPUs (AMD EPYC, Intel Xeon).", "r²SCAN+rVV10 single point of a slab in our DFT code, 7 runs (60 to 160 atoms): 66 to 546 s each on 16 vCPUs (AMD EPYC, Intel Xeon)."]}